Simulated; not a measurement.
{"reaction": "TiBr4 + SiH2Cl2 → Ti(SiHCl2)Br3 + HBr", "what": "Silylation in the gas: the SiHCl2 of SiH2Cl2 takes the place of Br on Ti, and that leaves with its H.", "about": "One reaction of two uncharged molecules in the gas. The first is a precursor for atomic layer or chemical vapour deposition, a fragment of one or the product of its earlier exchanges, and the other a co-reactant, etchant, by-product or radical that it may meet. Such reactions run where doses overlap, and are only analogues of those on a surface. The reaction was listed by rule, so the same pair may react faster in another way, and its molecules may never have been made. Each is taken as a monomer, though some, such as BH3 and many of Al's, dimerise. Formulas show which atoms are joined, and no multiple bonds.", "method": {"program": "PySCF 2.15.1, in Gaussian basis sets with density fitting. Elements beyond Kr have scalar-relativistic core potentials, and lighter ones no relativity.", "search": "The learned potential OrbMol-v2 searched each molecule's shapes, conformers and spins. It sought the path from random guesses with the bonds half made, and by drawing the free molecules together, and followed each saddle down on both sides. Isomers of one complex are taken to interconvert freely.", "structures": "The lowest few forms of each molecule and the lowest path's saddles were relaxed in ωB97X-D3(BJ), in def2-TZVP with def2-SVP on C and H. So were that path's intermediates, and the reactants' complex and the deepest one where the potential binds them by over 34 kJ/mol, in one whole spin. That functional also gave the harmonic vibrations (by finite differences), the dipoles, the Mayer bond orders and the Hirshfeld charges, whose free atoms are spherical, spin-restricted Hartree–Fock ones.", "energies": "Single points on those structures in def2-TZVPD, with no counterpoise correction. ωB97M-V is the main method, and each molecule has the spin that is lowest in it. Open shells are unrestricted, and so is a singlet saddle, pair's complex or molecule with a partly filled d shell, where ωB97X-D3(BJ) finds that lower. Those states were tested for stability only in that functional, from which the others start. The d⁰ molecules of Cr, Ru and Os were tested too, unless a doubt says otherwise, but are taken as open shells only where all four functionals prefer that by 8 kJ/mol or more, since exact exchange favours it. Other singlet molecules are restricted and untested. r²SCAN has no exact exchange, and usually puts barriers too low. Spin–orbit coupling is left out, but for the levels of free O, OH and halogen atoms, which are from separate first-order PBE0 runs in our DFT code.", "CCSD(T)": "On restricted Hartree–Fock orbitals with a frozen core, in def2-TZVPP, plus MP2's change on going to def2-QZVPP. It isn't extrapolated to a complete basis. Transition metals' outer s and p shells, and the d shells of Ga to Br and In to I, are correlated in these valence bases with no counterpoise correction, which overbinds their saddles and complexes (by up to 26 kJ/mol, or 39%, in a few tests in MP2).", "thermal_terms": "Ideal gases at 1 bar, of rigid rotors with unscaled harmonic vibrations, each in one conformer. The entropy of modes under about 100 cm⁻¹ is damped by Grimme's formula. All the methods share these terms.", "rates": "Transition-state theory from the free reactants over each saddle, with Eckart's tunnelling. That is in series with their meeting, as hard spheres 5 Å across, and with the products' parting, by detailed balance with such a meeting (or for a single product, with its falling apart at kT/h). They're forward rates, in the limit of high pressure, with any complex in a steady state. An error of 10 kJ/mol changes one eightfold at 300 °C. The shared entropies' error can be tenfold too, and isn't in the spread."}, "known_errors": ["Against measurements on small molecules, ωB97M-V missed three of our five marks. Its reaction enthalpies are off by 7 kJ/mol on average (8%) in 27 cases with no transition metal, which passed, and by 20 (24%) in 14 with one, which missed. Its 16 rates of abstraction are off threefold on average, which passed. Its 12 other rates are off twentyfold, and their changes between like cases by 106%, which missed. The worst are its only two of transition metals: Ti(NMe2)4 with NH3 is ten million times too slow, for no known reason, and Fe(CO)4 with H2, which changes spin, 20,000 times too fast. Its 20 activation energies are off by 7 kJ/mol (42%), which missed. In that order CCSD(T), which lacks that Ti case, is off by 6%, 16%, elevenfold, eightfold and 21%. Four more cases have no calculated rate. Nearly all the rates are of silanes and germanes, and none is of Mo, W, Ru, Rh or Ir, nor of an exchange between centres, a silylation, an addition to an oxo or a transfer of O.", "In 47 random cases with a rate, most of them small, a separate search from other random starts gave one over ten times higher in 1 (2%), by 300,000 times, and over ten times lower in 2.", "DFT refines only the potential's lowest saddle for a stage, unless that fails. "], "molecules": {"TiBr4": {"spin": "singlet", "reacting_bonds": ["Ti–Br 2.30 Å, order 1.24"], "dipole_D": 0.0, "symmetry_number": 12}, "SiH2Cl2": {"spin": "singlet", "reacting_bonds": ["H–Si 1.47 Å, order 0.94"], "dipole_D": 1.23, "symmetry_number": 2}, "Ti(SiHCl2)Br3": {"spin": "singlet", "reacting_bonds": ["Ti–Si 2.50 Å, order 0.92"], "dipole_D": 1.51, "symmetry_number": 1}, "HBr": {"spin": "singlet", "reacting_bonds": ["H–Br 1.42 Å, order 0.99"], "dipole_D": 0.95, "symmetry_number": 1}}, "reaction_enthalpy_at_298_K_kJ_mol": {"ωB97M-V": 144.9, "PW6B95-D3(BJ)": 153.6, "PBE0-D3(BJ)": 150.9, "r²SCAN-D4": 171.9, "CCSD(T)": 160.6, "range": "27.0 kJ/mol, 17% of their mean size", "signs": "agree"}, "of_which_zero_point_kJ_mol": -7.0, "reaction_entropy_at_298_K_J_mol_K": -0.7, "ωB97M-V_reaction_free_energy_at_1_bar_kJ_mol": {"100 °C": 146.0, "200 °C": 147.2, "300 °C": 148.4, "400 °C": 149.6}, "paths": [{"whole_spin": "singlet", "tries": 192, "path": "The lowest found. A lower one may exist.", "stages": [{"saddle_between": "the reactants' complex and the products' complex, by descents in DFT", "imaginary_mode_cm-1": "462i", "enthalpy_over_the_free_reactants_at_298_K_kJ_mol": {"ωB97M-V": 192.2, "PW6B95-D3(BJ)": 180.8, "PBE0-D3(BJ)": 170.9, "r²SCAN-D4": 187.4, "CCSD(T)": 197.7, "range": "26.8 kJ/mol, 14% of their mean size", "signs": "agree"}, "of_which_zero_point_kJ_mol": -6.1, "entropy_at_298_K_J_mol_K": -148.1, "parting": ["Ti–Br 2.66 Å, order 0.60", "H–Si 2.07 Å, order 0.10"], "forming": ["Ti–Si 2.63 Å, order 0.77", "H–Br 1.51 Å, order 0.64"], "other_bonds_between_the_two": ["Ti–H 2.11 Å, order 0.14", "Br–Si 2.97 Å, order 0.14"], "charge_on_the_first_reactants_atoms_e": 0.01, "structure_Å": "Ti 0.00 0.00 0.00; Br 0.23 2.19 0.78; Br -2.25 0.68 -1.24; Br -1.11 -1.54 1.32; Br 2.21 -0.76 0.18; Cl 1.53 0.97 -2.95; Si 0.72 -0.83 -2.39; H -1.15 -0.23 -1.75; H 1.71 -1.92 -2.48; Cl -0.67 -1.34 -3.84"}]}], "rates": {"°C": [100, 200, 300, 400], "log10_rate_constant_cm3_per_molecule_and_s": {"ωB97M-V": [-41.1, -35.3, -31.6, -28.9], "PW6B95-D3(BJ)": [-39.5, -34.1, -30.5, -28.0], "PBE0-D3(BJ)": [-38.1, -33.0, -29.6, -27.2], "r²SCAN-D4": [-40.4, -34.8, -31.1, -28.5], "CCSD(T)": [-41.9, -36.0, -32.1, -29.3], "range": [3.8, 3.0, 2.5, 2.1]}, "ωB97M-V_log10_chance_per_collision": [-31.5, -25.8, -22.0, -19.4], "ωB97M-V_limited_at_300_°C_by": "a saddle", "ωB97M-V_tunnelling_factor_at_the_highest_saddle": [1.1, 1.1, 1.1, 1.0]}, "run_times": ["search over shapes, conformers and spins, with the learned potential OrbMol-v2, 4 runs (2 to 8 atoms): 13 to 24 s each on 4 vCPUs (AMD EPYC, Intel Xeon).", "ωB97X-D3(BJ) relaxations and vibrations, and single points in four functionals, in PySCF (5 atoms): 581 s on 8 vCPUs (AMD EPYC).", "ωB97X-D3(BJ) relaxations and vibrations, and single points in four functionals, in PySCF, 2 runs (2 to 5 atoms): 10 to 66 s each on 4 vCPUs (AMD EPYC).", "ωB97X-D3(BJ) relaxations and vibrations, and single points in four functionals, in PySCF (8 atoms): 908 s on 16 vCPUs (AMD EPYC).", "search for a reaction's path, with the learned potential OrbMol-v2, 2 runs (10 atoms): 98 to 368 s each on 16 vCPUs (AMD EPYC, Intel Xeon).", "ωB97X-D3(BJ) saddle search and vibrations, and single points in four functionals, in PySCF (10 atoms): 6,049 s on 16 vCPUs (AMD EPYC).", "CCSD(T) in a triple-zeta basis, and MP2 in that and a quadruple-zeta one, in PySCF, 2 runs (8 to 10 atoms): 2,346 to 11,229 s each on 32 vCPUs (AMD EPYC).", "CCSD(T) in a triple-zeta basis, and MP2 in that and a quadruple-zeta one, in PySCF (5 atoms): 996 s on 16 vCPUs (AMD EPYC).", "CCSD(T) in a triple-zeta basis, and MP2 in that and a quadruple-zeta one, in PySCF, 2 runs (2 to 5 atoms): 6 to 63 s each on 4 vCPUs (AMD EPYC)."]}